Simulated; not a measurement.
{"formula": "KLa2TaO6", "space_group": "C2/m", "property": "orbital make-up of the electronic states", "method": {"name": "r²SCAN, with Löwdin's projections of the states", "program": "our DFT code", "known_error": "In our tests on 61 crystals, our DFT code and VASP agreed within 0.05 eV on a centre and 1 point on a share nine times in ten, but another choice of orbitals often changes a share by 10 to 60% of itself, and typically moves a centre by 0.1 eV, or by 0.3 for an early metal's d and 0.7 for a metal's p."}, "notes": ["Our DFT code projects the states on free atoms' orbitals, made orthogonal by Löwdin's method, and our own script averages over energy, so counts and shares are approximate.", "A shell's centre is the mean energy of the middle 80% of its filled states, over all its element's atoms, and its marks are the means around their 10% and 90% points. Its count includes its share of the bonds, so a formally empty shell has one too.", "What a shell has below the lowest energy that is counted, as in the 2s bands of N, O and F, is left out, so its count can be short.", "Energies are from the valence-band top, and states are counted down to −12 eV, or −17 for K 3p. A shell may have gaps between its marks, so its centre is a mean and needn't be a level. Weight in a distant band can pull a mark far out, and the centre too.", "The shares of the highest filled and the lowest empty state are means over any states that are degenerate with them. Those within 0.3 eV can differ, since a flatter band nearby can outweigh that state.", "The rest of the states lies in shells that aren't named, such as most elements' outer s, or in no orbital, as between the atoms. Most metals' empty p shells aren't projected on, so their neighbours' counts and shares take in part of that weight.", "The d shell of La is wide enough to take in part of the neighbours' states, so its weight in the filled states can be too high.", "The f shell of La is empty in the free atom, so its count is mixed in from other states, and its weight in the filled states depends much on the projection.", "r²SCAN puts the empty f levels of La too low, so their share of the lowest empty states can be too high.", "These states are calculated without spin–orbit coupling, which would split Ta 5d.", "The remaining notes are on the crystal's structure and ground state.", "In a wide-gap oxide of Ti, V, Nb, Ta, Mo or W, the gap in r²SCAN is typically 0 to 15% below the measured edge of absorption, by our tests."], "structure": {"cell": {"a": 12.774, "b": 5.794, "c": 8.891, "beta": 106.1}, "sites": [["K", "4i", 0.1148, 0, 0.4812], ["La", "4i", 0.1292, 0, 0.9274], ["La", "4i", 0.4105, 0, 0.7925], ["Ta", "4i", 0.3407, 0, 0.2967], ["O", "4g", 0, 0.2522, 0], ["O", "4i", 0.3223, 0, 0.4945], ["O", "8j", 0.0491, 0.2704, 0.7057], ["O", "8j", 0.2375, 0.2302, 0.1697]], "relaxed_in": "r²SCAN", "starting_structure": "a guess, made by putting other elements into another crystal's structure, and relaxing or resizing it with learned potentials"}, "values": {"filled_shells": {"K 3p": {"electrons_per_atom": 5.9, "centre_eV": -11.97, "lower_mark_eV": -12.3, "upper_mark_eV": -11.6}, "La 5d": {"electrons_per_atom": 1.1, "centre_eV": -2.06, "lower_mark_eV": -3.3, "upper_mark_eV": -0.7}, "La 4f": {"electrons_per_atom": 0.2, "centre_eV": -1.0, "lower_mark_eV": -2.6, "upper_mark_eV": -0.2}, "Ta 5d": {"electrons_per_atom": 2.4, "centre_eV": -3.06, "lower_mark_eV": -3.4, "upper_mark_eV": -2.3}, "O 2p": {"electrons_per_atom": 4.8, "centre_eV": -1.63, "lower_mark_eV": -3.2, "upper_mark_eV": -0.3}}, "shares_within_0.3_eV_of_the_valence_band_top_percent": {"O 2p": 92, "La 4f": 3, "La 5d": 2, "the rest": 3}, "shares_within_0.3_eV_of_the_conduction_band_bottom_percent": {"La 5d": 48, "O 2p": 15, "La 4f": 15, "Ta 5d": 14, "the rest": 8}, "shares_of_the_highest_filled_state_percent": {"O 2p": 93, "La 4f": 3, "La 5d": 1, "the rest": 4}, "shares_of_the_lowest_empty_state_percent": {"La 5d": 55, "O 2p": 15, "Ta 5d": 13, "La 4f": 12, "the rest": 6}}, "ground_state": {"method": "r²SCAN", "program": "our DFT code", "energy_above_hull_meV_per_atom": 0, "magnetic_order": "none"}, "notes_on_the_results": {"notes": ["The highest energy at which K 3p holds most of the states is −11.58 eV, and the next band begins 7.90 eV above that."]}, "run_times": {"this_property": ["Our DFT code, r²SCAN single point with density of states (20 atoms, 75 k-points, 847-point k-mesh for the density of states): 1.9 min on 16 vCPUs (Intel Xeon)."]}}